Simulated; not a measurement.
{"title": "Ordered monolayers of R–SH (R = dodecyl) on bare rutile TiO₂(110)", "method": "Plane-wave PAW DFT in VASP 6.6.1, at 0 K with no vibrations. rev-vdW-DF2 relaxed the structures, and r²SCAN+rVV10, optB88-vdW and BEEF-vdW are single points on those. The three vdW-DFs use VASP's recommended PAW datasets at 500 eV, and r²SCAN+rVV10 harder ones at 600 eV. The single points have real-space projectors, a dipole correction and on a metal a finer mesh of k-points than the relaxations. Smearing is Gaussian, of 0.15 eV on a metal and otherwise 0.03, and energies are extrapolated to none. At each density, rigid molecules with extended chains were packed from random starts, the learned potential PET-MAD-S with D3 relaxed and varied the best of those, and DFT relaxed the lowest few. The free molecule is the lowest of up to four conformers, with its chain extended. A second search on the potential began from the lowest arrangements of the heads and their protons that it had found with ethyl tails.", "known_errors": "This kind of calculation missed our marks against measured monolayers, each of which was compared at its measured density, or else at the one with the lowest energy per molecule. For 33 layers the change of work function was off by 0.5 to 0.6 eV (69 to 87%, by the functional), mostly too negative, which is about as poor as guessing one value. Only 8 of those were measured from a clean face, and there rev-vdW-DF2 was off by 0.4 eV (56%). The tilts of 22 were off by 23° (109%), mostly too large. The thicknesses of 13 were off by 18%, and the densities of 18 by 19%, both mostly too small. The energies are unchecked. A second, harder search of 55 random layers found a packing over 0.1 eV lower for 3 of them, by up to 0.3 eV (16%). It moved their changes of work function, which depend strongly on the packing, by about 0.14 eV (12%) on average, and by up to 1.6 eV. Finer k-points moved 16 layers' energies by at most 0.02 eV (0.3% on average). The layer is a perfect crystal with at most three molecules in its cell, on a flat face. So small a cell can space the heads unevenly, which overstates a layer's crowding. A real layer has disordered chains, domains and pinholes, and may rebuild the face, as thiolates do on Cu, Ag and Au by binding adatoms. The search started from the stated form of the head, with acidic protons free to move, so another form may be lower. No barrier to forming the layer, or to its falling apart, was calculated. The energies leave out the entropy that a gas loses on binding, and any solvent, so they don't by themselves say which density forms. ", "face": {"name": "bare rutile TiO₂(110)", "made": "The slab was cut from the bulk crystal, with 3 trilayers, of which the lowest is held. Its back has split water, which stands in for the crystal below. It keeps the lattice constants of r²SCAN+rVV10, and was relaxed again in each layer's own cell.", "caveat": "Binding on this face swings with the number of layers. On the bare slab, split water is bound about 0.1 eV (8%) more strongly than the mean for six and seven layers, and NH₃ within 2% of it. The slab's highest filled level lies in its lower half, about 0.3 eV inside the upper half's gap."}, "molecule": {"formula": "C₁₂H₂₆S", "smiles": "SCCCCCCCCCCCC", "R": "dodecyl"}, "equation": "R–SH → RS* + H*", "notation": "* marks what is on the face, and a negative energy is downhill from the clean face and the gas. The H* is on one of the face's anions. A tilt is from the face's normal, and the thickness runs from the clean face's highest atom to each molecule's highest, both other than H, and is averaged over the cell's molecules. The change of work function is that of the vacuum level over the face, against that under the slab. It leaves out band bending.", "layers": [{"molecules_per_nm²": 5.23, "area_per_molecule_Å²": 19.1, "molecules_in_the_cell": 2, "k_points": "3×3", "energy_of_the_equation_per_molecule_eV": {"rev-vdW-DF2": -1.55, "r²SCAN+rVV10": -1.62, "optB88-vdW": -2.03, "BEEF-vdW": -1.02}, "energy_per_area_in_rev-vdW-DF2_eV_per_nm²": -8.1, "change_of_work_function_eV": {"rev-vdW-DF2": -0.9, "r²SCAN+rVV10": -0.83, "optB88-vdW": -0.9, "BEEF-vdW": -0.82}, "tilt_of_each_tail_degrees": [28, 27], "thickness_Å": 15.6, "gauche_bonds_within_the_cell's_tails": 0, "each_molecule's_bonds_to_the_face_Å": ["S–Ti 2.39", "none"], "packings_relaxed_with_the_potential": 456, "DFT's_other_packings_above_it_eV_per_molecule": [0.1, 0.1], "notes_on_the_results": {"doubts": ["Not every molecule has a bond to the face, going by distances.", "Protons moved as it relaxed. In each cell the molecules have given 1 to the face, where by the equation they give 2. The values are of the relaxed structure."]}}, {"molecules_per_nm²": 3.49, "area_per_molecule_Å²": 28.7, "molecules_in_the_cell": 2, "k_points": "2×3", "energy_of_the_equation_per_molecule_eV": {"rev-vdW-DF2": -1.78, "r²SCAN+rVV10": -1.93, "optB88-vdW": -2.28, "BEEF-vdW": -1.15}, "energy_per_area_in_rev-vdW-DF2_eV_per_nm²": -6.2, "change_of_work_function_eV": {"rev-vdW-DF2": -1.2, "r²SCAN+rVV10": -1.18, "optB88-vdW": -1.2, "BEEF-vdW": -1.14}, "tilt_of_each_tail_degrees": [54, 55], "thickness_Å": 10.3, "gauche_bonds_within_the_cell's_tails": 0, "each_molecule's_bonds_to_the_face_Å": ["S–Ti 2.83", "S–Ti 2.40"], "packings_relaxed_with_the_potential": 461, "DFT's_other_packings_above_it_eV_per_molecule": [0.04, 0.21], "notes_on_the_results": {"doubts": ["Protons moved as it relaxed. In each cell the molecules have given 1 to the face, where by the equation they give 2. The values are of the relaxed structure."]}}, {"molecules_per_nm²": 2.61, "area_per_molecule_Å²": 38.3, "molecules_in_the_cell": 1, "k_points": "3×3", "energy_of_the_equation_per_molecule_eV": {"rev-vdW-DF2": -1.78, "r²SCAN+rVV10": -1.92, "optB88-vdW": -2.25, "BEEF-vdW": -1.18}, "energy_per_area_in_rev-vdW-DF2_eV_per_nm²": -4.7, "change_of_work_function_eV": {"rev-vdW-DF2": -0.75, "r²SCAN+rVV10": -0.7, "optB88-vdW": -0.75, "BEEF-vdW": -0.68}, "tilt_of_each_tail_degrees": [63], "thickness_Å": 8.0, "gauche_bonds_within_the_cell's_tails": 0, "each_molecule's_bonds_to_the_face_Å": ["S–Ti 2.41"], "packings_relaxed_with_the_potential": 227, "DFT's_other_packings_above_it_eV_per_molecule": [0.01, 0.04]}], "between_the_densities": {"molecules_per_nm²_with_the_lowest_energy_per_molecule": {"rev-vdW-DF2": 2.61, "r²SCAN+rVV10": 3.49, "optB88-vdW": 3.49, "BEEF-vdW": 2.61}, "one_density_is_within_0.05_eV_of_the_lowest_in_every_method": true, "energy_of_each_added_molecule_eV": {"from 2.61 to 3.49 per nm²": {"rev-vdW-DF2": -1.8, "r²SCAN+rVV10": -2.0, "optB88-vdW": -2.4, "BEEF-vdW": -1.1}, "from 3.49 to 5.23 per nm²": {"rev-vdW-DF2": -1.1, "r²SCAN+rVV10": -1.0, "optB88-vdW": -1.6, "BEEF-vdW": -0.8}}, "note": "An added molecule's energy is a small difference between two layers, which magnifies their errors several times."}, "structure_of_one_layer": {"molecules_per_nm²": 3.49, "cell_Å": [[-8.591, 1.743, 0.0], [1.449, -6.973, 0.0], [0.0, 0.0, 48.0]], "atoms_Å": ["O -8.49 1.58 1.39 held", "H -6.45 -4.73 1.00 held", "O -4.30 0.87 2.00 held", "H -3.32 -5.46 1.43 held", "Ti -4.76 -3.49 3.27 held", "Ti -1.66 -5.23 3.27 held", "O -1.94 0.15 3.27 held", "O -2.82 -3.64 3.27 held", "O -4.30 0.87 4.54 held", "O -8.56 1.76 5.32", "Ti -4.29 0.87 6.61", "Ti -3.57 -2.64 6.41", "O -2.40 -4.21 6.55", "O -0.90 -6.27 6.57", "O -8.58 1.73 7.89", "O -4.32 0.92 8.56", "Ti -8.62 1.76 10.06", "Ti -1.74 -5.25 9.91", "O -1.95 0.14 9.89", "O -2.80 -3.59 10.00", "O -4.26 0.86 11.11", "O -4.66 -3.65 1.39 held", "H -4.07 -2.98 1.00 held", "O -0.47 -4.36 2.00 held", "H -0.94 -3.72 1.43 held", "Ti -2.38 -1.74 3.27 held", "Ti 0.72 -3.49 3.27 held", "O -6.70 -3.33 3.27 held", "O -0.44 -1.90 3.27 held", "O -0.47 -4.36 4.54 held", "O -4.77 -3.50 5.31", "Ti -0.46 -4.35 6.68", "Ti -1.13 -0.83 6.53", "O -0.02 -2.46 6.55", "O -7.09 -2.77 6.59", "O -4.72 -3.50 7.91", "O -0.48 -4.35 8.56", "Ti -4.76 -3.47 9.77", "Ti -7.81 -1.66 9.90", "O -6.68 -3.33 9.93", "O -0.47 -1.91 9.90", "O -0.43 -4.38 11.19", "O -2.28 -1.90 1.39 held", "H -1.69 -1.24 1.00 held", "O -6.68 -0.87 2.00 held", "H -7.15 -0.23 1.43 held", "Ti 0.00 0.00 3.27 held", "Ti -5.49 0.00 3.27 held", "O -4.32 -1.59 3.27 held", "O -5.20 -5.38 3.27 held", "O -6.68 -0.87 4.54 held", "O -2.36 -1.74 5.30", "Ti -6.67 -0.88 6.61", "Ti -5.97 -4.38 6.66", "O -6.22 1.03 6.56", "O -4.72 -1.03 6.57", "O -2.38 -1.77 7.82", "O -6.67 -0.84 8.55", "Ti -2.36 -1.74 9.59", "Ti -5.48 0.01 10.01", "O -4.28 -1.58 9.90", "O -5.23 -5.33 10.09", "O -6.66 -0.89 11.10", "S -4.73 -3.04 12.56", "C -3.05 -3.32 13.29", "C -3.04 -4.65 14.04", "C -1.72 -4.93 14.74", "C -1.73 -6.30 15.44", "C -0.46 -6.62 16.21", "C -0.52 -7.96 16.94", "C 0.75 -8.29 17.72", "C 0.68 -9.63 18.47", "C 1.96 -9.95 19.24", "C 1.91 -11.29 19.99", "C 3.21 -11.61 20.73", "C 3.17 -12.95 21.47", "H -2.86 -2.47 13.97", "H -2.30 -3.31 12.49", "H -3.25 -5.46 13.32", "H -3.86 -4.65 14.79", "H -0.89 -4.91 14.01", "H -1.50 -4.14 15.48", "H -2.60 -6.34 16.12", "H -1.91 -7.08 14.67", "H 0.40 -6.61 15.51", "H -0.26 -5.82 16.95", "H -0.72 -8.77 16.21", "H -1.39 -7.97 17.62", "H 0.95 -7.48 18.45", "H 1.62 -8.30 17.03", "H -0.18 -9.62 19.16", "H 0.48 -10.44 17.74", "H 2.17 -9.14 19.97", "H 2.82 -9.95 18.54", "H 1.69 -12.10 19.27", "H 1.07 -11.28 20.70", "H 3.43 -10.80 21.44", "H 4.05 -11.61 20.01", "H 2.96 -13.78 20.78", "H 2.39 -12.96 22.24", "H 4.13 -13.16 21.96", "S -9.22 1.68 12.37", "C -7.78 1.17 13.38", "C -7.98 -0.20 14.03", "C -6.73 -0.59 14.83", "C -6.82 -1.95 15.52", "C -5.54 -2.28 16.29", "C -5.58 -3.63 17.01", "C -4.29 -3.95 17.76", "C -4.32 -5.29 18.50", "C -3.03 -5.62 19.24", "C -3.08 -6.95 19.99", "C -1.78 -7.29 20.72", "C -1.82 -8.62 21.47", "H -7.62 1.95 14.14", "H -6.89 1.14 12.73", "H -8.18 -0.95 13.25", "H -8.87 -0.18 14.69", "H -5.86 -0.58 14.15", "H -6.53 0.19 15.59", "H -7.68 -1.97 16.21", "H -7.01 -2.73 14.76", "H -4.68 -2.28 15.58", "H -5.33 -1.48 17.02", "H -5.80 -4.43 16.29", "H -6.43 -3.63 17.73", "H -4.07 -3.14 18.48", "H -3.44 -3.95 17.05", "H -5.17 -5.29 19.21", "H -4.54 -6.10 17.77", "H -2.81 -4.81 19.96", "H -2.19 -5.62 18.53", "H -3.31 -7.76 19.27", "H -3.92 -6.94 20.71", "H -1.54 -6.47 21.43", "H -0.95 -7.30 19.99", "H -2.05 -9.45 20.78", "H -2.60 -8.61 22.25", "H -0.86 -8.84 21.96", "H 0.03 -5.00 11.82", "H -4.61 -1.70 12.40"]}, "run_times": ["rev-vdW-DF2 relaxation of a molecule in VASP, with the learned potential PET-MAD-S choosing the steps, 2 runs (39 atoms): 254 to 431 s each on 32 vCPUs (AMD EPYC).", "single points of a molecule in VASP, in rev-vdW-DF2, optB88-vdW, BEEF-vdW (39 atoms): 370 s on 32 vCPUs (AMD EPYC).", "single points of a molecule in VASP, in r²SCAN+rVV10 (39 atoms): 375 s on 32 vCPUs (AMD EPYC).", "search over packings with the learned potential PET-MAD-S and D3, 12 runs (60 to 141 atoms): 437 to 1,636 s each on 32 vCPUs (AMD EPYC, Intel Xeon).", "rev-vdW-DF2 relaxation in VASP, with the learned potential PET-MAD-S choosing the steps, 12 runs (63 to 141 atoms): 501 to 1,335 s each on 32 vCPUs (AMD EPYC, Intel Xeon).", "rev-vdW-DF2 relaxation in VASP, with the learned potential PET-MAD-S choosing the steps, 4 runs (42 atoms): 587 to 1,228 s each on 16 vCPUs (AMD EPYC).", "single points in VASP, in rev-vdW-DF2, optB88-vdW, BEEF-vdW, 4 runs (63 to 141 atoms): 427 to 1,259 s each on 32 vCPUs (AMD EPYC).", "single points in VASP, in r²SCAN+rVV10, 6 runs (42 to 141 atoms): 689 to 1,926 s each on 32 vCPUs (AMD EPYC, Intel Xeon).", "single points in VASP, in rev-vdW-DF2, with spin, 3 runs (81 to 141 atoms): 511 to 1,112 s each on 32 vCPUs (AMD EPYC).", "single points in VASP, in rev-vdW-DF2, optB88-vdW, BEEF-vdW, 2 runs (42 atoms): 888 to 928 s each on 16 vCPUs (AMD EPYC, Intel Xeon).", "search over packings with the learned potential PET-MAD-S and D3, 6 runs (51 to 81 atoms): 196 to 483 s each on 16 vCPUs (AMD EPYC, Intel Xeon)."]}